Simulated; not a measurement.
{"material": "Cc Cu₂SnS₃(010) on Cc Ga₂Se₃(010)", "family": "junctions of semiconductors and insulators", "design": {"substrate": "Ga2Se3", "film": "Cu2SnS3", "fit": 1}, "method": "One abrupt interface between two stoichiometric slabs in vacuum, at 0 K, with the film strained to the substrate. Indices are on the axes of each space group's standard setting. Each crystal was relaxed beforehand in r²SCAN+rVV10 in VASP. The learned potential PET-MAD ranked its faces and endings, and with D3 chose the arrangement, and but for magnetic metals and some other magnets set the film's thinning and inner displacements and each slab's far face, which DFT holds as they are. r²SCAN+rVV10 in our DFT code (PAW, 480 eV, dipole correction) relaxed up to 6 Å on each side of the interface, and the same atoms of each slab alone, for up to three pairs of endings. The values are those of the pair with the highest work of separation less the cost of its two cuts, which is the potential's less what the bare slabs gain in DFT. Band edges are those of the unstrained bulk crystals in HSE06, plus any spin–orbit shift from r²SCAN in VASP, lined up by the atoms' potentials in each slab's middle, and followed to the interface along any field there.", "check_against_measurements": {"summary": "The valence offsets were compared with published measurements on 103 pairs, whatever face was measured, and the conduction offsets on 40, many of them derived from measured gaps. They were 0.91 and 0.93 eV off (root mean square). Half of the valence offsets were within 0.38 eV, but 19 missed by over 1 eV, and the worst by 3.9 eV. Sorted afterwards, those with a face that is said to be made neutral by a partly filled plane, or with a warning of a field, did no better than predicting no change, and those with a gap of over 6 eV were about 1.2 eV off. The work and the dipole are unchecked. About a fifth of the library was added after this comparison: most of its magnets, ordered alloys and semimetals, every crystal of over 24 atoms, and those with Pr, Nd or a noble gas.", "properties": {"valence offset": {"bar": "missed, with a mean error in a change of 0.92 eV, against a bar of 0.35 and 1.76 for predicting no change", "least_change_taken_as_resolved": "0.95 eV"}, "conduction offset": {"bar": "missed, with a mean error in a change of 0.70 eV, against a bar of 0.35 and 1.42 for predicting no change", "least_change_taken_as_resolved": "0.95 eV"}}}, "known_limit": "Our DFT code often warns that a k-mesh, which is shifted off Γ, lacks the crystal's symmetry. For 107 bulk crystals with that warning, the HSE06 gaps were within 0.1 eV of VASP's. Its effect on the slabs is untested.", "warnings": ["Nothing tests how far the two crystals would react in time, or whether this interface could be grown. Other faces, endings or oxygen contents can give very different values."], "caution": "Some of these results are doubtful; see the notes after them.", "substrate": {"formula": "Ga2Se3", "space_group": "Cc", "lattice_lengths_A": [6.68, 11.665, 6.658], "face": "(010)", "cells_in_the_ending": 1, "outer_planes_before_relaxing": "GaSe₂, Ga₂Se₂ at 2.0 Å", "on_the_relaxed_bare_face": "each element's outermost atom lies at a depth of 0.0 Å for Se and 0.6 Å for Ga", "hse06_gap_eV": 2.06, "r2scan_rvv10_gap_without_spin_orbit_coupling_eV": 1.6, "spin_orbit_coupling_included": true, "bare_ionisation_energy_eV": 5.8, "bare_electron_affinity_eV": 3.75}, "film": {"formula": "Cu2SnS3", "space_group": "Cc", "lattice_lengths_A": [6.613, 11.466, 6.634], "face": "(010)", "cells_in_the_ending": 1, "outer_planes_before_relaxing": "CuSnS₂, Cu₂S₂ at 1.9 Å", "on_the_relaxed_bare_face": "each element's outermost atom lies at a depth of 0.0 Å for S, 0.7 Å for Cu and 0.8 Å for Sn", "note": "The lattice lengths are the unstrained crystal's, and the bare levels the strained film's.", "hse06_gap_eV": 0.6, "r2scan_rvv10_gap_without_spin_orbit_coupling_eV": 0.04, "spin_orbit_coupling_included": true, "bare_ionisation_energy_eV": 5.61, "bare_electron_affinity_eV": 5.0}, "fit": "1 cell of Cu₂SnS₃(010) on 1 of Ga₂Se₃(010), with [100] along [001], in 42.1 Å² and 88 atoms; the film is strained by +1.8% and +0.1% in the plane and −0.6% along its normal", "values": {"valence_offset_eV": 0.9, "conduction_offset_eV": -0.55, "work_of_separation_J_per_m2": 1.12, "shortest_distance_across_A": 2.3, "interface_dipole_eV": 0.7, "alignment": "straddling (type I), with the lower conduction edge in Cu₂SnS₃ and the higher valence edge in Cu₂SnS₃"}, "standard_errors": {}, "definitions": {"valence_offset_eV": "The film's valence edge less the substrate's.", "conduction_offset_eV": "The film's conduction edge less the substrate's.", "work_of_separation_J_per_m2": "The energy to part the interface into two relaxed slabs, with the film still strained.", "shortest_distance_across_A": "The shortest distance between an atom of the substrate and one of the film.", "interface_dipole_eV": "How far joining raises the film's levels against the substrate's, from where a common vacuum level puts them."}, "search": ["the learned potential PET-MAD, with D3's dispersion, relaxed 32 placings of 2 pairs of endings, and has a work of separation of 1.14 J/m² for this one", "Ga₂Se₃ ends, before relaxing and in one cell of its face, in GaSe₂, Ga₂Se₂ at 2.0 Å", "Cu₂SnS₃ ends, before relaxing and in one cell of its face, in CuSnS₂, Cu₂S₂ at 1.9 Å"], "other_endings": ["in the same DFT with Cu₂SnS₃ ending in CuS, CuSnS₂ at 2.0 Å (the cut goes through a plane of Cu₂S₂, and leaves it partly filled, with CuS), which ranks 0.32 J/m² behind: valence offset −0.33 eV, conduction offset −1.79 eV, dipole −0.34 eV and work of separation 0.80 J/m², with a bare ionisation energy of 5.80 eV for Cu₂SnS₃ and Cu–Se nearest across (its joined cell's furthest atom, of Cu, moved 0.83 Å)"], "bonding": "shortest distance across 2.30 Å (S–Ga, the film's atom first); contacts within 1.17 times their covalent radii and 0.7 Å of both atoms' shortest: S–Ga 2.4 per nm² at 2.30 Å, Cu–Se 2.4 per nm² at 2.48 Å, Sn–Se 2.4 per nm² at 2.67 Å", "structure": {"cell_A": [[6.658, 0.0, 0.0], [-2.142, 6.327, 0.0], [0.0, 0.0, 57.6]], "symbols": "Se Se Ga Se Ga Ga Se Ga Se Se Se Se Ga Se Ga Ga Se Ga Se Se Se Se Ga Se Ga Ga Se Ga Se Se Se Se Ga Se Ga Ga Se Ga Se Se Cu S S Sn S Cu Cu S Sn S S Cu Cu S S Sn S Cu Cu S Sn S S Cu Cu S S Sn S Cu Cu S Sn S S Cu Cu S S Sn S Cu Cu S Sn S S Cu", "substrate_atoms": 40, "positions_from_the_learned_potential_A": [[2.2, 5.34, 6.58], [0.12, 2.29, 6.74], [6.29, 0.07, 7.19], [3.29, 2.24, 8.57], [5.6, 2.98, 8.67], [1.28, 6.08, 8.65], [-1.08, 5.41, 8.86], [2.27, 3.16, 10.59], [2.35, 5.49, 10.67], [0.04, 2.11, 10.69], [3.37, 2.11, 12.53], [-0.95, 5.5, 12.55], [5.58, 3.17, 12.59], [2.21, 5.43, 14.41], [4.55, 6.13, 14.49], [2.3, 2.97, 14.56], [-0.05, 2.26, 14.63], [3.32, 0.0, 16.45], [3.45, 2.33, 16.5], [-1.03, 5.27, 16.52], [2.29, 5.27, 18.36], [0.12, 2.33, 18.38], [6.65, 0.0, 18.43], [3.28, 2.26, 20.24], [5.62, 2.97, 20.32], [1.22, 6.13, 20.39], [-1.12, 5.43, 20.47], [2.25, 3.17, 22.28], [2.38, 5.5, 22.33], [0.04, 2.11, 22.35], [3.37, 2.11, 24.21], [-0.94, 5.49, 24.2], [5.59, 3.16, 24.25], [2.22, 5.43, 26.11], [4.57, 6.14, 26.12], [2.28, 2.98, 26.22], [-0.05, 2.26, 26.31], [1.2, 6.27, 28.17], [3.45, 2.32, 28.18], [-1.02, 5.24, 28.14], [2.88, 0.16, 50.36], [3.11, 2.29, 50.99], [-1.19, 5.59, 51.02], [5.25, 3.26, 50.55], [2.26, 5.39, 49.12], [2.11, 3.08, 49.09], [4.45, 6.22, 49.06], [-0.01, 2.2, 48.89], [1.0, 6.16, 47.22], [3.3, 2.35, 47.18], [-1.29, 5.41, 47.11], [5.51, 3.12, 47.11], [4.43, 6.29, 45.23], [-0.22, 2.25, 45.19], [2.23, 5.53, 45.13], [2.07, 3.0, 45.1], [-1.1, 5.39, 43.44], [5.42, 3.11, 43.33], [1.02, 6.27, 43.29], [3.3, 2.23, 43.18], [4.33, 6.16, 41.53], [-0.03, 2.36, 41.49], [2.03, 5.42, 41.43], [2.17, 3.12, 41.39], [1.1, 6.29, 39.53], [3.11, 2.25, 39.49], [-1.1, 5.53, 39.43], [5.4, 3.0, 39.4], [2.23, 5.39, 37.74], [2.09, 3.11, 37.63], [4.35, 6.27, 37.59], [-0.03, 2.23, 37.48], [1.0, 6.16, 35.83], [3.3, 2.36, 35.79], [-1.3, 5.42, 35.73], [5.5, 3.12, 35.69], [4.43, 6.29, 33.83], [-0.22, 2.25, 33.82], [2.23, 5.52, 33.73], [2.07, 3.0, 33.7], [-1.1, 5.39, 32.05], [5.5, 3.1, 31.9], [1.0, 6.31, 31.91], [3.36, 2.26, 31.82], [6.59, 0.08, 30.18], [-0.1, 2.44, 30.01], [2.15, 5.39, 30.09], [2.07, 3.04, 30.11]], "relaxed_positions_A": [[2.2, 5.34, 6.58], [0.12, 2.29, 6.74], [6.29, 0.07, 7.19], [3.29, 2.24, 8.57], [5.6, 2.98, 8.67], [1.28, 6.08, 8.65], [-1.08, 5.41, 8.86], [2.27, 3.16, 10.59], [2.35, 5.49, 10.67], [0.04, 2.11, 10.69], [3.37, 2.11, 12.53], [-0.95, 5.5, 12.55], [5.58, 3.17, 12.59], [2.21, 5.43, 14.41], [4.55, 6.13, 14.49], [2.3, 2.97, 14.56], [-0.05, 2.26, 14.63], [3.32, 0.0, 16.45], [3.45, 2.33, 16.5], [-1.03, 5.27, 16.52], [2.29, 5.27, 18.36], [0.12, 2.33, 18.38], [6.65, 0.0, 18.43], [3.28, 2.26, 20.24], [5.62, 2.97, 20.32], [1.22, 6.13, 20.39], [-1.12, 5.43, 20.47], [2.25, 3.17, 22.28], [2.38, 5.5, 22.33], [0.04, 2.11, 22.35], [3.36, 2.12, 24.2], [-0.94, 5.49, 24.19], [5.58, 3.17, 24.26], [2.23, 5.44, 26.11], [4.58, 6.13, 26.14], [2.28, 2.98, 26.23], [-0.06, 2.26, 26.3], [1.21, 6.27, 28.19], [3.45, 2.32, 28.17], [-1.01, 5.24, 28.14], [2.88, 0.17, 50.36], [3.11, 2.3, 50.99], [-1.19, 5.6, 51.02], [5.25, 3.27, 50.55], [2.26, 5.4, 49.12], [2.11, 3.08, 49.09], [4.45, 6.23, 49.07], [-0.01, 2.21, 48.89], [1.0, 6.17, 47.23], [3.3, 2.36, 47.19], [-1.29, 5.42, 47.11], [5.51, 3.13, 47.12], [4.43, 6.3, 45.23], [-0.23, 2.26, 45.2], [2.22, 5.54, 45.14], [2.07, 3.0, 45.11], [-1.1, 5.4, 43.45], [5.42, 3.12, 43.33], [1.02, 6.28, 43.3], [3.3, 2.24, 43.19], [4.33, 6.17, 41.53], [-0.03, 2.37, 41.5], [2.03, 5.43, 41.43], [2.17, 3.13, 41.39], [1.1, 6.3, 39.53], [3.1, 2.26, 39.5], [-1.1, 5.54, 39.44], [5.4, 3.0, 39.41], [2.23, 5.4, 37.75], [2.09, 3.12, 37.63], [4.35, 6.28, 37.6], [-0.03, 2.24, 37.49], [1.0, 6.17, 35.83], [3.3, 2.37, 35.8], [-1.3, 5.43, 35.73], [5.5, 3.13, 35.69], [4.43, 6.29, 33.83], [-0.23, 2.25, 33.81], [2.23, 5.51, 33.73], [2.06, 2.99, 33.71], [-1.1, 5.39, 32.06], [5.5, 3.09, 31.89], [1.0, 6.3, 31.92], [3.35, 2.26, 31.81], [6.58, 0.1, 30.21], [-0.11, 2.46, 29.98], [2.14, 5.39, 30.09], [2.06, 3.05, 30.09]], "largest_force_eV_per_A": 0.041}, "notes_on_the_results": {"warnings": ["r²SCAN all but closes Cu₂SnS₃'s gap, so its edges are less sure."]}, "run_times": ["structure search with the learned potential PET-MAD and D3 (88 atoms): 225 s on 16 vCPUs (AMD EPYC).", "r²SCAN+rVV10 potentials and edges of a bulk crystal in our DFT code, 2 runs (10 to 12 atoms): 27 to 39 s each on 16 vCPUs (AMD EPYC, Intel Xeon).", "HSE06 band edges of a bulk crystal in our DFT code, 2 runs (10 to 12 atoms): 19 to 27 s each on 16 vCPUs (AMD EPYC).", "r²SCAN+rVV10 relaxation of a slab in our DFT code, 5 runs (40 to 88 atoms): 49 to 442 s each on 16 vCPUs (Intel Xeon).", "r²SCAN+rVV10 single point of a slab in our DFT code, 5 runs (40 to 88 atoms): 55 to 260 s each on 16 vCPUs (Intel Xeon)."]}